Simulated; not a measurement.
{"formula": "RaCmCl5", "space_group": "C2/c", "property": "effective masses", "method": {"name": "r²SCAN+rVV10 without spin–orbit coupling or phonons, as the bare bands' conductivity masses, averaged over each edge's carriers at 300 K", "program": "The DFT code and BoltzTraP2 26.3.1", "known_error": "We have no test on magnets or on bands as narrow as its electrons', whose masses depend strongly on the functional, and whose real carriers often hop as small polarons."}, "notes": ["A carrier's mass is the harmonic mean over directions.", "The distance to the next band is the least at one k-point, among the states within 0.1 eV of the edge.", "A density-of-states mass is that of one band with both spins which would hold as many carriers.", "The moments are held in their order, which a real crystal may have lost at 300 K. Another order, even of nearly the same energy, can halve or double a heavy mass.", "Values are capped at 50 mₑ. A heavier mass is only rough, and the interpolation's noise can make it far too light.", "In reality an actinide's 5f bands are much changed by spin–orbit coupling and by correlation, which are left out, so the figures for any edge that is made of them are only a rough guide.", "Coordinates of k are in the reciprocal axes of the conventional cell.", "The remaining notes are on the crystal's structure and ground state.", "Nearly all the compounds of Cm and Ra from which the hull is built are copies of like elements' compounds, so a missing competing phase is likelier than usual.", "The gap of a halide in r²SCAN+rVV10 is typically 25 to 35% too narrow, by our tests.", "With spin–orbit coupling a gap in r²SCAN+rVV10 is usually too narrow, so it needn't be nearer the real one than the gap without.", "r²SCAN+rVV10 can choose the wrong magnetic order, or give one to a crystal that really has none."], "caution": "Some of these results are doubtful; see the notes after them.", "values": {"electron_mass_mₑ": "over 50", "electron_masses_by_direction_mₑ": {"along [10−1]": "over 50", "at 12° from [101]": "over 50", "along b": "over 50"}, "electron_density_of_states_mass_mₑ": 18, "effective_density_of_conduction_states_at_300_K_per_cm3": 2e+21, "conduction_bottom_at": "zone-boundary point k = (0.5, 0.5, 0)", "distance_to_the_next_conduction_band_of_its_spin_eV": 0.0, "distance_to_the_conduction_bottom_of_the_other_spin_eV": 0.84, "hole_mass_mₑ": 1.7, "hole_masses_by_direction_mₑ": {"at 18° from [10−1]": 0.91, "at 5° from [101]": 1.9, "along b": 8.6}, "hole_density_of_states_mass_mₑ": 1.2, "effective_density_of_valence_states_at_300_K_per_cm3": 3.2e+19, "valence_top_at": "Γ", "distance_to_the_next_valence_band_of_its_spin_eV": 0.29, "distance_to_the_valence_top_of_the_other_spin_eV": 0.21}, "structure": {"cell": {"a": 5.585, "b": 19.519, "c": 6.916, "beta": 92.65}, "sites": [["Ra", "4e", 0, 0.1714, 0.25], ["Cm", "4e", 0, 0.4229, 0.25], ["Cl", "4e", 0, 0.8721, 0.25], ["Cl", "8f", 0.0084, 0.3119, 0.9969], ["Cl", "8f", 0.2453, 0.4688, 0.5953]], "relaxed_in": "r²SCAN+rVV10", "starting_structure": "a guess, made by putting other elements into another crystal's structure, with its cell estimated from like compounds, by learned potentials and a fit to DFT's volumes"}, "ground_state": {"method": "r²SCAN+rVV10", "program": "dft", "energy_above_hull_meV_per_atom": 0, "magnetic_order": "ferromagnetic", "kind_of_order_is_decided_in_this_method": false}, "notes_on_the_results": {"notes": ["Electrons, whose edge lies at the zone-boundary point k = (0.5, 0.5, 0): 53 mₑ along [10−1], 76 at 12° from [101] and 1400 along b, with a harmonic mean of 91. Their density-of-states mass, that of one band with both spins which would hold as many carriers as all their valleys do, is 18.4 mₑ. At the edge's own wavevector, the next band of its spin lies 0.03 eV higher. Among the states within 0.1 eV of the edge, that vertical distance falls to zero. The other spin's edge lies about 0.84 eV higher.", "HSE06 puts the conduction bottom near k = (0.13, 0, −0.33), so the electrons' masses may differ from these.", "The remaining notes are on the crystal's structure and ground state.", "Two compounds that might be among its lowest competing phases, Ra₄Cm₃Cl₁₆ (structure by analogy, space group R-3, with 46 atoms in its primitive cell) and Ra₉Cm₆Cl₃₄ (structure by analogy, space group I4/m, with 49 atoms in its primitive cell), went uncalculated, so the energy above the hull may be too low.", "The magnetic order is undecided, since the lowest states are too close to rank with confidence.", "The gap depends on the order: in r²SCAN+rVV10 and on the same k-points, another state, with opposed spins and no net moment, has a gap that is 0.11 eV wider."]}, "run_times": {"this_property": ["r²SCAN+rVV10 single point with band energies, 5 runs (14 atoms, 144 k-points, spin-polarised): from 40 s (bands at 56 k-points) to 2.7 min (bands at 198 k-points) on 16 vCPUs, summing to 6.5 min.", "BoltzTraP2, band interpolation and Boltzmann transport (14 atoms, 20 bands, 435 irreducible k-points): 8 s on 4 vCPUs (Intel Xeon).", "Together these used 1.7 vCPU-hours."]}}